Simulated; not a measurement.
{"material": "amorphous Ge₂₈Si₁₅Se₃₄.₂Te₂₂.₈", "family": "chalcogenide glasses", "design": {"Ge": 28, "As": 0, "Sb": 0, "Si": 15, "Ga": 0, "chalcogens": {"Se": 60, "Te": 40}}, "nominal_atomic_percent": {"Ge": 28, "Si": 15, "Se": 34.2, "Te": 22.8}, "method": "One small cell of this glass, which a learned potential quenched from the melt. r²SCAN-D3 in the DFT code relaxed the atoms without spin, in a cell whose volume the potential had set, and HSE06 was run on the result. A gap lies between a cell's highest filled and lowest empty levels at Γ. The gap without tail states leaves about four orbitals per hundred atoms out of each band. The formation energy is from the elements' crystals, with no correction. The quench is many orders of magnitude faster than any real melt's, and the glass has no hydrogen or pores, so a deposited film may be denser or lighter. This composition may crystallise or unmix when it is really melted. In tests r²SCAN-D3 lowered the potential's resting cells by 20 to 75 meV/atom, so the potential's structures are approximate.", "check_against_measurements": "None of these values has been checked against measurements.", "atoms_in_the_cell": {"Ge": 23, "Se": 28, "Si": 12, "Te": 18}, "shows_crystalline_order": false, "formation_energy_ev_per_atom": -0.128, "r2scan_gap_ev": 0.676, "r2scan_gap_without_tail_states_ev": 1.53, "hse06_gap_ev": 1.019, "hse06_gap_without_tail_states_ev": 1.929, "relaxation": {"converged": true, "steps": 13, "energy_change_ev": -2.115, "largest_force_left_ev_per_angstrom": 0.028}, "structure_from_the_learned_potential": {"cubic_cell_side_angstrom": 13.568, "positions_angstrom": {"Ge": [[5.768, 8.26, 3.128], [5.599, 11.297, 5.623], [5.327, 5.277, 4.409], [13.06, 2.903, 1.26], [9.513, 5.786, 11.02], [3.29, 7.038, 6.241], [7.367, 6.048, 9.709], [0.773, 8.721, 10.892], [4.434, 13.077, 9.756], [5.79, 2.824, 4.268], [9.052, 2.53, 3.753], [10.91, 8.563, 0.83], [9.222, 9.9, 8.897], [11.877, 1.08, 13.487], [11.615, 9.109, 5.726], [1.848, 2.286, 0.416], [11.719, 11.123, 0.497], [5.007, 10.793, 10.951], [3.227, 9.181, 7.992], [1.858, 11.53, 0.54], [8.82, 0.279, 11.544], [0.559, 5.187, 11.282], [9.602, 4.024, 12.818]], "Se": [[12.45, 11.102, 2.875], [4.492, 3.485, 9.148], [11.722, 9.103, 8.34], [4.152, 12.261, 0.602], [10.054, 1.53, 7.533], [7.11, 11.084, 12.14], [7.741, 2.885, 5.677], [0.484, 8.785, 5.513], [3.385, 2.798, 2.214], [12.916, 3.031, 5.551], [8.535, 7.349, 7.83], [10.234, 4.491, 3.087], [4.189, 1.424, 5.474], [8.041, 3.882, 8.762], [12.598, 12.922, 6.675], [6.752, 0.482, 9.236], [11.395, 5.461, 9.479], [6.416, 9.021, 5.373], [0.166, 5.756, 3.317], [11.271, 6.461, 5.829], [1.443, 5.524, 6.823], [3.504, 6.754, 3.746], [10.533, 0.667, 3.859], [7.213, 6.267, 3.421], [0.954, 0.446, 3.531], [6.469, 12.302, 3.487], [3.782, 0.83, 11.717], [5.265, 5.743, 6.73]], "Si": [[4.317, 12.518, 2.859], [11.55, 1.214, 5.826], [6.513, 2.663, 9.893], [3.125, 2.784, 10.806], [3.217, 0.931, 3.486], [1.015, 11.841, 2.779], [0.004, 6.585, 5.451], [7.708, 9.067, 13.001], [4.038, 8.728, 11.89], [10.581, 12.882, 7.759], [10.794, 7.048, 8.007], [12.417, 3.85, 3.432]], "Te": [[5.88, 7.306, 12.925], [10.667, 12.139, 10.165], [2.027, 8.925, 13.469], [0.751, 2.781, 10.047], [0.036, 12.713, 12.583], [5.768, 9.698, 8.692], [2.925, 10.76, 4.092], [9.803, 13.139, 0.594], [1.733, 10.87, 9.602], [12.383, 5.077, 13.478], [7.123, 2.05, 2.118], [6.951, 2.903, 12.351], [2.895, 4.49, 12.711], [8.578, 9.462, 1.758], [8.918, 11.372, 6.623], [10.85, 2.197, 11.276], [3.029, 7.279, 10.001], [9.902, 8.347, 11.83]]}}, "structure_relaxed_by_dft": {"cubic_cell_side_angstrom": 13.568, "positions_angstrom": {"Ge": [[5.808, 8.642, 3.294], [6.185, 11.796, 5.905], [5.524, 5.498, 4.526], [13.241, 2.911, 1.16], [9.114, 5.592, 11.03], [3.429, 7.065, 6.428], [7.16, 6.174, 9.535], [0.744, 8.732, 10.515], [4.473, 12.951, 9.438], [5.81, 3.011, 4.42], [8.995, 2.573, 3.755], [11.139, 8.589, 0.659], [9.232, 10.072, 8.844], [11.754, 1.145, 13.539], [11.451, 8.883, 5.628], [1.958, 1.949, 0.415], [11.734, 11.123, 0.56], [5.108, 10.888, 10.882], [3.596, 8.907, 8.203], [1.842, 11.605, 0.651], [8.467, 0.31, 11.461], [0.575, 5.045, 11.237], [9.19, 3.849, 12.954]], "Se": [[12.487, 11.085, 2.962], [4.376, 3.223, 9.003], [11.578, 9.072, 8.248], [4.146, 12.156, 0.638], [10.364, 1.723, 7.538], [7.068, 11.218, 12.268], [7.77, 2.857, 5.778], [0.373, 8.734, 5.438], [3.39, 2.817, 2.233], [13.157, 2.953, 5.36], [8.52, 7.163, 7.655], [10.283, 4.49, 3.176], [4.159, 1.613, 5.498], [8.037, 3.889, 8.948], [12.655, 12.901, 6.524], [6.952, 0.434, 9.195], [11.253, 5.519, 9.788], [6.044, 9.352, 5.651], [0.077, 5.794, 3.327], [11.379, 6.197, 6.043], [1.577, 5.586, 6.962], [3.648, 7.031, 3.989], [10.49, 0.697, 3.875], [7.264, 6.562, 3.429], [1.014, 0.416, 3.407], [6.525, 12.306, 3.418], [3.477, 0.475, 11.398], [5.345, 5.768, 6.911]], "Si": [[4.353, 12.484, 2.931], [11.684, 1.262, 5.732], [6.423, 2.572, 9.857], [2.901, 2.509, 10.594], [3.281, 0.945, 3.49], [1.058, 11.755, 2.903], [0.074, 6.516, 5.52], [7.761, 9.212, 13.117], [4.098, 8.935, 11.97], [10.633, 13.019, 7.668], [10.692, 6.933, 8.151], [12.458, 3.797, 3.316]], "Te": [[5.828, 7.566, 13.194], [10.623, 12.197, 10.026], [1.814, 9.112, 13.236], [0.54, 2.705, 9.826], [13.499, 12.657, 12.661], [6.049, 9.509, 8.848], [2.963, 10.734, 4.195], [9.859, 12.974, 0.634], [1.809, 10.662, 8.871], [12.386, 4.917, 13.314], [6.953, 2.409, 2.176], [6.646, 2.687, 12.332], [2.84, 4.129, 12.585], [8.832, 9.525, 1.812], [9.073, 11.448, 6.397], [10.622, 2.19, 11.337], [3.082, 7.241, 10.272], [9.783, 8.342, 11.849]]}}, "run_times": ["a learned potential's quench at 0.5 K/ps in LAMMPS, 4 melts to a run, 4 runs (399 to 400 atoms): 6,033 to 6,313 s each on 4 vCPUs (AMD EPYC).", "a learned potential's quench of 6 small cells in LAMMPS (79 atoms): 357 s on 4 vCPUs (AMD EPYC).", "r²SCAN-D3 relaxation, 6 runs (79 to 82 atoms): 88 to 315 s each on 16 vCPUs (AMD EPYC, Intel Xeon).", "r²SCAN-D3 single point, 6 runs (79 to 82 atoms): 8 to 20 s each on 16 vCPUs (AMD EPYC, Intel Xeon).", "HSE06 single point, 6 runs (79 to 82 atoms): 28 to 82 s each on 16 vCPUs (AMD EPYC, Intel Xeon)."]}